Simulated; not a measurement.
{"title": "Br dissolved in Co, between its sites and at its vacancies", "series": ["Br in elemental metals, at vacancies", "Br in elemental metals, between the sites", "Light impurities in Co, at vacancies", "Light impurities in Co, between the sites"], "method": "Plane-wave PAW DFT in VASP 6.6.1, in a neutral periodic cell of the ideal crystal, of fixed size, with no spin–orbit coupling. The crystal is treated as wholly ferromagnetic, even above its Curie point, and RPBE leads since r²SCAN overstates such metals' magnetism. No other magnetic order was tried. The learned potentials PET-OMat-S 1.0 and PET-MAD-S 1.6 proposed structures and shaped the optimiser's steps, and give none of the values. RPBE relaxed them with quicker settings: a coarse 3×3×2 k-mesh, a smearing of 0.2 eV, a cutoff of 400 eV, and softer PAW datasets, some with fewer semicore shells. Those also gave the guest's force constants, by central differences with the host held still. Its final energies are single points at 500 eV, with the recommended or harder datasets, on a 6×6×5 mesh in the coarse mesh's density (Harris's energy), extrapolated from a smearing of 0.1 eV to none. For those each structure was given any symmetry that it had within 0.1 Å, and stretched to those datasets' lattice, which was relaxed at 800 eV. r²SCAN and PBEsol gave single points at those structures on the coarse mesh, stretched to each one's own lattice, and take RPBE's correction for the mesh and its force constants. Each relaxed its own gases and elements.", "search": "Each potential relaxed the guest from starts all over the crystal and within 2.8 Å of each vacancy, and shook the lowest forms. RPBE screened the unlike low ones by single points, and relaxed the likeliest. A lower form can be missed, and the guest meets no other defect or guest. Twenty random cases were searched again, harder and from another seed but with the same potentials. They gave no lower interstitial, and one trap that was 0.04 eV lower. ", "definitions": "A solution energy is that of putting one guest atom in the crystal, in the lowest form found, and is positive where that costs energy. It's static unless it has the zero-point energies, of the guest and the gas alone. At a vacancy the guest may take the empty site or lie beside it, and the removed atom joins the host. A binding energy is that gained when an interstitial guest meets a vacancy that is already there. A solubility is the guests per host atom in equilibrium with 1 bar of each named gas, for an ideal gas and guests that don't meet. Above about −2 it only says how far the guest's activity must fall for the solution to be dilute, and any compound that the guest forms with the host would cap it. Values at a temperature count the guest's own harmonic vibrations and its equivalent places, but not the host's vibrations, expansion, melting or changes of phase, which can be worth a decade or two. A relaxation volume is the defect's swelling of the crystal at a fixed shape: the rise in the cell's pressure times its volume, over the bulk modulus for an even scaling of the perfect crystal. A free crystal's can differ much where the crystal is anisotropic or its atoms shift under pressure, and a small one even in sign. The strain energy is roughly what the even swelling would release, and hasn't been taken off.", "known_errors": "We found no sound measurement for this sort of guest and host, so these values are unchecked. In tests, a still finer mesh moved solution and binding energies by up to 0.07 eV (6%) in eight cases, harder datasets at 600 eV by up to 0.04 eV (1%) in six, and a self-consistent density moved five solution energies by up to 0.03 eV (1%). Seventeen metals' vacancies were within 3% of a second program's. The fine mesh's own correction can be 0.6 eV (20 to 60%), so the other methods, which borrow it, aren't wholly independent. The cell's size wasn't tested. Relaxation volumes come from the coarse mesh, and were up to 12% off for five interstitials, and probably about 20% for copper's vacancy, though one doubtful test gave 50%.", "doubts": ["Some of these results are doubtful; see the notes after them."], "host": {"name": "Co", "structure": "hexagonal close-packed", "space_group": "P6_3/mmc (194)", "RPBE lattice constants, Å": [2.516, 2.516, 4.067], "RPBE bulk modulus, under a uniform stretch with no relaxation, GPa": 189, "supercell": "96 sites, about 10 Å or more from their images", "moment, μB per atom": {"RPBE": 1.67, "r²SCAN": 1.8, "PBEsol": 1.56}}, "forms": {"as an interstitial": {"solution energy, eV": {"from Br₂ gas": {"static": {"RPBE": 6.78, "r²SCAN": 6.71, "PBEsol": 6.73}, "with zero-point energies": {"RPBE": 6.81, "r²SCAN": 6.73, "PBEsol": 6.77}}, "from HBr, leaving H₂": {"static": {"RPBE": 7.26, "r²SCAN": 7.25, "PBEsol": 7.26}, "with zero-point energies": {"RPBE": 7.27, "r²SCAN": 7.25, "PBEsol": 7.28}}}, "agreement": "RPBE, r²SCAN and PBEsol put the static solution energy from Br₂ gas from 6.71 to 6.78 eV, a spread of 1% of RPBE's value.", "log₁₀ of the solubility in this form": {"under Br₂": {"100 °C": {"RPBE": -96.0, "r²SCAN": -94.9, "PBEsol": -95.5}, "400 °C": {"RPBE": -54.9, "r²SCAN": -54.2, "PBEsol": -54.7}, "800 °C": {"RPBE": -35.8, "r²SCAN": -35.3, "PBEsol": -35.6}}, "under HBr and H₂": {"100 °C": {"RPBE": -102.9, "r²SCAN": -102.6, "PBEsol": -103.0}, "400 °C": {"RPBE": -58.9, "r²SCAN": -58.7, "PBEsol": -59.0}, "800 °C": {"RPBE": -38.4, "r²SCAN": -38.3, "PBEsol": -38.5}}}, "RPBE's lowest form": {"form": "The guest lies 1.41 Å from the nearest site, which is one of Co. Sites with no atom of their own within 0.7 Å: Co (1.4 Å from the guest), Co (1.4 Å from the guest). An atom of Co (2.1 Å from the guest) lies off the sites, or shares one. An atom of Co (2.1 Å from the guest) lies off the sites, or shares one.", "guest's nearest atoms' distances, Å": {"Co": [2.14, 2.14, 2.22, 2.22, 2.37, 2.37, 2.58, 2.58]}, "guest's Bader charge, e": -0.49, "guest's Bader volume, Å³": 14.3, "guest's moment, μB": 0.03, "change in the cell's moment, μB": -1.7, "quanta of the guest's vibrations, meV": [25, 26, 35], "relaxation volume, Å³": 27.8, "strain energy of the fixed cell, eV": 0.42, "atoms around the guest (x y z from it, Å)": "Co -0.59 1.34 -1.57; Co 1.45 0.16 1.57; Co 1.06 -1.50 -1.24; Co -1.83 0.16 1.24; Co -1.65 -1.30 -1.10; Co -0.30 -2.08 1.10; Co 2.18 0.91 -1.03; Co -0.31 2.34 1.03; Co -2.91 0.92 -1.01; Co 2.25 -2.06 1.01; Co -0.31 0.91 3.13; Co 0.95 0.19 -3.13; Co 0.96 3.15 -1.01; Co 2.25 2.40 1.01"}, "other low forms": [{"static energy over that form, eV": {"RPBE": 0.02, "r²SCAN": -0.04, "PBEsol": 0.04}, "in RPBE": {"form": "The guest lies 0.79 Å from the nearest site, which is one of Co. Sites with no atom of their own within 0.7 Å: Co (0.8 Å from the guest), Co (3.3 Å from the guest). An atom of Co (2.2 Å from the guest) lies off the sites, or shares one. An atom of Co (4.2 Å from the guest) lies off the sites, or shares one.", "guest's nearest atoms' distances, Å": {"Co": [2.16, 2.22, 2.22, 2.32, 2.32, 2.5, 2.67, 2.67]}, "guest's Bader charge, e": -0.46, "guest's Bader volume, Å³": 14.6, "guest's moment, μB": 0.04, "change in the cell's moment, μB": -1.6, "quanta of the guest's vibrations, meV": [19, 24, 34], "relaxation volume, Å³": 28.2, "strain energy of the fixed cell, eV": 0.44, "atoms around the guest (x y z from it, Å)": "Co 0.00 -1.15 -1.83; Co -1.44 0.28 1.66; Co 1.44 0.28 1.66; Co -1.33 1.80 -0.63; Co 1.33 1.80 -0.63; Co 0.00 -2.00 1.51; Co 2.54 -0.53 -0.65; Co -2.54 -0.53 -0.65; Co 0.00 2.45 1.48; Co -1.38 0.36 -2.78; Co 1.38 0.36 -2.78; Co 1.27 -2.80 -0.59; Co -1.27 -2.80 -0.59; Co 2.52 -1.96 1.41; Co -2.52 -1.96 1.41"}}, {"static energy over that form, eV": {"RPBE": 0.14, "r²SCAN": -0.13, "PBEsol": 0.28}, "in RPBE": {"form": "The guest is on a site of Co, 0.38 Å from its centre. Site with no atom of its own within 0.7 Å: Co (2.9 Å from the guest). An atom of Co (2.3 Å from the guest) lies off the sites, or shares one. An atom of Co (3.5 Å from the guest) lies off the sites, or shares one.", "guest's nearest atoms' distances, Å": {"Co": [2.28, 2.34, 2.34, 2.37, 2.37, 2.59, 2.64, 2.64, 2.73, 2.73]}, "guest's Bader charge, e": -0.48, "guest's Bader volume, Å³": 15.4, "guest's moment, μB": 0.08, "change in the cell's moment, μB": -0.9, "quanta of the guest's vibrations, meV": [17, 19, 27], "relaxation volume, Å³": 29.6, "strain energy of the fixed cell, eV": 0.48, "atoms around the guest (x y z from it, Å)": "Co 1.79 1.04 -0.96; Co -2.32 0.18 -0.28; Co -1.01 -2.10 -0.28; Co -1.07 0.92 1.91; Co 0.27 -1.38 1.91; Co 1.59 0.92 1.82; Co -1.02 2.42 -0.26; Co 1.59 -2.09 -0.26; Co -1.01 0.88 -2.38; Co 0.26 -1.31 -2.38; Co -2.29 -1.32 1.78; Co 3.23 -0.12 0.08; Co 1.51 2.86 0.08; Co 1.45 0.84 -3.03; Co -2.27 -1.31 -2.30"}}]}, "at a vacancy": {"lone vacancy's formation energy, eV": {"RPBE": 1.8, "r²SCAN": 1.81, "PBEsol": 2.15}, "solution energy, with the making of the vacancy, eV": {"from Br₂ gas": {"static": {"RPBE": 3.17, "r²SCAN": 2.99, "PBEsol": 2.57}, "with zero-point energies": {"RPBE": 3.18, "r²SCAN": 3.0, "PBEsol": 2.58}}, "from HBr, leaving H₂": {"static": {"RPBE": 3.65, "r²SCAN": 3.53, "PBEsol": 3.1}, "with zero-point energies": {"RPBE": 3.64, "r²SCAN": 3.52, "PBEsol": 3.09}}}, "binding energy, eV": {"static": {"RPBE": 5.4, "r²SCAN": 5.53, "PBEsol": 6.32}, "with zero-point energies": {"RPBE": 5.43, "r²SCAN": 5.54, "PBEsol": 6.34}}, "agreement": "RPBE, r²SCAN and PBEsol put the static binding energy from 5.40 to 6.32 eV, a spread of 17% of RPBE's value.", "log₁₀ of the vacancies per host atom that would trap half of the guests": {"100 °C": {"RPBE": -73.0, "r²SCAN": -74.5, "PBEsol": -85.4}, "400 °C": {"RPBE": -40.3, "r²SCAN": -41.1, "PBEsol": -47.2}, "800 °C": {"RPBE": -25.2, "r²SCAN": -25.6, "PBEsol": -29.5}}, "log₁₀ of the solubility in this form, with vacancies in equilibrium": {"under Br₂": {"100 °C": {"RPBE": -47.3, "r²SCAN": -44.8, "PBEsol": -39.2}, "400 °C": {"RPBE": -28.0, "r²SCAN": -26.7, "PBEsol": -23.5}, "800 °C": {"RPBE": -19.0, "r²SCAN": -18.2, "PBEsol": -16.2}}, "under HBr and H₂": {"100 °C": {"RPBE": -54.2, "r²SCAN": -52.5, "PBEsol": -46.7}, "400 °C": {"RPBE": -32.0, "r²SCAN": -31.1, "PBEsol": -27.9}, "800 °C": {"RPBE": -21.7, "r²SCAN": -21.1, "PBEsol": -19.1}}}, "in RPBE": {"form": "The guest is on a site of Co, 0.0 Å from its centre.", "guest's nearest atoms' distances, Å": {"Co": [2.6, 2.6, 2.6, 2.6, 2.6, 2.6, 2.6, 2.6, 2.6, 2.6, 2.6, 2.6]}, "guest's Bader charge, e": -0.47, "guest's Bader volume, Å³": 16.0, "guest's moment, μB": 0.11, "change in the cell's moment, μB": -1.9, "quanta of the guest's vibrations, meV": [13, 13, 14], "relaxation volume, Å³": 8.5, "strain energy of the fixed cell, eV": 0.04, "atoms around the guest (x y z from it, Å)": "Co 2.60 0.00 0.00; Co -2.60 0.00 0.00; Co -1.30 2.25 0.00; Co 1.30 2.25 0.00; Co 1.30 -2.25 0.00; Co -1.30 -2.25 0.00; Co 1.30 -0.75 2.12; Co -1.30 -0.75 2.12; Co 0.00 1.50 2.12; Co 1.30 -0.75 -2.12; Co -1.30 -0.75 -2.12; Co 0.00 1.50 -2.12"}}}, "notes_on_the_results": {"doubts": ["The fixed cell holds 0.42 eV of strain with the lowest interstitial, and in a larger one its energy would probably be lower by half of that or more."]}, "run_times": ["a perfect crystal, relaxed in r²SCAN in VASP, 2 runs (2 atoms): 189 to 415 s each on 32 vCPUs (AMD EPYC).", "a perfect crystal, relaxed in PBEsol in VASP, 2 runs (2 atoms): 140 to 154 s each on 32 vCPUs (AMD EPYC).", "a perfect crystal, relaxed in RPBE in VASP, 3 runs (2 atoms): 172 to 282 s each on 32 vCPUs (AMD EPYC).", "a reference gas, relaxed in r²SCAN in VASP, with its vibrations, 3 runs (2 atoms): 171 to 225 s each on 16 vCPUs (AMD EPYC).", "a reference gas, relaxed in PBEsol in VASP, with its vibrations, 3 runs (2 atoms): 78 to 195 s each on 16 vCPUs (AMD EPYC).", "a reference gas, relaxed in RPBE in VASP, with its vibrations, 3 runs (2 atoms): 80 to 177 s each on 16 vCPUs (AMD EPYC).", "single points in RPBE in VASP, with Bader charges by critic2, and RPBE's levels on the fine mesh, 12 runs (95 to 97 atoms): 4,915 to 14,081 s each on 32 vCPUs (AMD EPYC, Intel Xeon).", "a r²SCAN single point in VASP, on the coarse mesh, 12 runs (95 to 97 atoms): 3,938 to 13,235 s each on 16 vCPUs (AMD EPYC, Intel Xeon).", "a PBEsol single point in VASP, on the coarse mesh, 12 runs (95 to 97 atoms): 3,252 to 8,354 s each on 16 vCPUs (AMD EPYC, Intel Xeon).", "a search for forms and paths with the learned potential PET-OMat-S 1.0, which only proposes structures (97 atoms): 499 s on 8 vCPUs (Intel Xeon).", "a search for forms and paths with the learned potential PET-MAD-S 1.6, which only proposes structures (97 atoms): 615 s on 8 vCPUs (AMD EPYC).", "the choice of the next runs, with any further paths from the learned potential PET-OMat-S 1.0, 8 runs: 2 to 277 s each on 4 vCPUs (AMD EPYC, Intel Xeon).", "a RPBE single point in VASP, to screen a proposed structure, 65 runs (96 to 97 atoms): 1,757 to 8,201 s each on 16 vCPUs (AMD EPYC, Intel Xeon).", "a RPBE relaxation in VASP, with the guest's force constants, 11 runs (96 to 97 atoms): 4,973 to 12,258 s each on 32 vCPUs (AMD EPYC, Intel Xeon).", "a RPBE search for a saddle in VASP, with the guest's force constants and a descent to its ends, 10 runs (97 atoms): 3,956 to 26,200 s each on 32 vCPUs (AMD EPYC, Intel Xeon).", "a RPBE search for a saddle in VASP, from an elastic band, with the guest's force constants and a descent to its ends, 2 runs (97 atoms): 31,203 to 38,059 s each on 32 vCPUs (AMD EPYC, Intel Xeon).", "the choice of the next runs, with any further paths from the learned potential PET-OMat-S 1.0, 6 runs: 2 to 47 s each on 16 vCPUs (AMD EPYC 9755, Intel Xeon 6975P-C, Intel Xeon Platinum 8488C).", "a learned potential's force constants, which shape the optimiser's steps, 4 runs (97 atoms): 20 to 40 s each on 16 vCPUs (Intel Xeon 6975P-C, Intel Xeon Platinum 8488C).", "a search for single sites' forms with the learned potential PET-MAD-S 1.6, which only proposes structures (95 atoms): 180 s on 4 vCPUs (AMD EPYC).", "a search for single sites' forms with the learned potential PET-OMat-S 1.0, which only proposes structures (95 atoms): 127 s on 4 vCPUs (AMD EPYC).", "a RPBE relaxation in VASP (95 atoms): 3,149 s on 32 vCPUs (AMD EPYC).", "a search for the guest's forms at a vacancy with the learned potential PET-OMat-S 1.0, which only proposes structures (96 atoms): 147 s on 8 vCPUs (AMD EPYC).", "a search for the guest's forms at a vacancy with the learned potential PET-MAD-S 1.6, which only proposes structures (96 atoms): 209 s on 8 vCPUs (Intel Xeon)."]}